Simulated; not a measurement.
{"formula": "K5SrNbP4", "space_group": "Cc", "property": "band gap", "method": {"name": "HSE06, without phonons or spin–orbit coupling, but for the values that name the coupling", "program": "dft", "known_error": "In our tests on 150 semiconductors to which it gave 1 to 4 eV, HSE06 missed the measured gap by 0.3 eV on average, and was up to about 1 eV too narrow in ionic ones."}, "notes": ["HSE06's band edges were sought on its k-mesh, at points where the ground state's bands lie at or near their edges, and where its own levels pointed to a narrower gap. So a place that symmetry doesn't fix is usually taken from those bands, and is only rough.", "Coordinates of k are in the reciprocal axes of the conventional cell."], "structure": {"cell": {"a": 10.024, "b": 17.544, "c": 7.701, "beta": 92.95}, "sites": [["K", "4a", 0, 0.0293, 0], ["K", "4a", 0.0071, 0.3617, 0.3181], ["K", "4a", 0.2286, 0.4294, 0.7771], ["K", "4a", 0.2914, 0.0687, 0.3407], ["K", "4a", 0.2961, 0.2651, 0.4975], ["Sr", "4a", 0.2036, 0.2354, 0.0051], ["Nb", "4a", 0.004, 0.1689, 0.6059], ["P", "4a", 0.0158, 0.1731, 0.2949], ["P", "4a", 0.198, 0.106, 0.7321], ["P", "4a", 0.2998, 0.3933, 0.1792], ["P", "4a", 0.4985, 0.2016, 0.2129]], "relaxed_in": "r²SCAN+rVV10", "starting_structure": "a guess, made by putting other elements into another crystal's structure, and relaxing or resizing it with learned potentials"}, "values": {"band_gap_eV": 1.96, "gap_type": "indirect", "valence_top_at": "near k = (0.13, 0, 0.48)", "conduction_bottom_at": "zone-boundary point k = (0, 1, 0)", "least_direct_gap_eV": 2.01, "least_direct_gap_at": "zone-boundary point k = (0, 1, 0)", "band_gap_with_spin_orbit_eV": 1.96}, "ground_state": {"method": "r²SCAN+rVV10", "program": "dft", "energy_above_hull_meV_per_atom": 0, "band_gap_eV": 1.5, "magnetic_order": "none"}, "notes_on_the_results": {"notes": ["Spin–orbit coupling doesn't change the gap in r²SCAN on this structure, and so is taken not to change HSE06's."]}, "run_times": {"this_property": ["HSE06 single point with band energies (22 atoms, 3×3×3 k-mesh, bands at 6 k-points): 26 s on 32 vCPUs (AMD EPYC).", "r²SCAN single point (22 atoms, 16 k-points): 9 s on 4 vCPUs (AMD EPYC).", "r²SCAN single point (22 atoms, 72 k-points): 23 s on 16 vCPUs (Intel Xeon).", "r²SCAN single point with band energies, 3 runs (22 atoms, 16 k-points): from 12 s (bands at 34 k-points) to 26 s (bands at 46 k-points) on 16 vCPUs, summing to 50 s.", "r²SCAN+SOC single point with band energies (22 atoms, 16 k-points, with a search for the band edges over many further k-points): 80 s on 16 vCPUs (AMD EPYC).", "Together these used 55 vCPU-minutes.", "Of these, the runs added for a study of the band edges with spin–orbit coupling (methods run: r²SCAN, r²SCAN+SOC) used 41 vCPU-minutes.", "A calculation may also rest on runs that weren't added for it."]}}